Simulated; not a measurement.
{"formula": "LaMnIn4", "space_group": "Pmma", "property": "altermagnetism and spin splitting", "method": {"name": "r²SCAN", "program": "dft", "known_error": "Its classing of a given order agreed with a second analysis for all 137 antiferromagnets in our tests, so it is as sure as the calculated order and structure."}, "notes": ["The remaining notes are on the crystal's structure and ground state.", "r²SCAN can give a metal moments that are too large, or that the real one lacks, and can choose the wrong order."], "caution": "The crystal's structure or ground state is in some doubt; see the notes after the results.", "structure": {"cell": {"a": 8.526, "b": 4.508, "c": 7.653}, "sites": [["La", "2e", 0.25, 0, 0.3743], ["Mn", "2e", 0.25, 0, 0.7907], ["In", "2a", 0, 0, 0], ["In", "2f", 0.25, 0.5, 0.0527], ["In", "4j", 0.0668, 0.5, 0.6793]], "relaxed_in": "r²SCAN", "starting_structure": "a guess, made by putting other elements into a structure that a learned potential had relaxed, and scaling its cell"}, "values": {"is_altermagnet": false, "largest_spin_moment_within_a_sphere_μB": 3.59}, "ground_state": {"method": "r²SCAN", "program": "dft", "energy_above_hull_meV_per_atom": 75, "magnetic_order": "antiferromagnetic"}, "notes_on_the_results": {"notes": ["In the calculated order, spins are parallel out to 4.51 Å, and opposed in all of the Mn–Mn pairs at 5.33 Å and in all at 6.16 Å. The real crystal's pattern can be another.", "It isn't an altermagnet, since an inversion takes one spin's atoms to the other's, which makes the two spins' bands the same at every k-point. None of the orders that were searched is one.", "The remaining notes are on the crystal's structure and ground state.", "Another structure of this formula, one built by analogy with a form of LaNiIn₄, in space group Cmcm, lies 40 meV per atom below the crystal."]}}